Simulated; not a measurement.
{"property": "segregation of a dopant, solute or vacancy to a planar fault", "host": "GaP", "host_structure": "zinc-blende", "fault": "antiphase boundary on (1 1 0)", "guest": "Bi on a site of P, neutral", "series": ["Guests on sites of P at the antiphase boundary on (1 1 0) in zinc-blende GaP"], "definition": "A segregation energy is that of the cell with the guest at a site, less that with it at the reference, 8.7 Å from the fault's middle. A negative one means that the fault binds the guest. The two elements change places across the boundary, so that as built like atoms bond, as many of each. As the clean fault relaxed, its two sides moved 0.4 Å sideways from the ideal structure's. The record is for this charge alone, which needn't be the stable one.", "method": "r²SCAN in VASP 6.6.1, with plane waves and PAW, in a fixed periodic cell of 216 sites, in which the faults lie 17 Å apart and the guest 10.9 Å from its images. The learned potential PET-MAD, which knows no charge, relaxed 20 starts, with the guest or its neighbours pushed off each site. r²SCAN relaxed every atom, from each ideal site, shaken and without symmetry. It took the PAW files P, Ga and Bi_d, and our own optimiser moved the atoms. Any Bader charges are critic2's, on VASP's grid, and any moments are within the PAW spheres. The plane waves had a cutoff of 350 eV, with Gaussian smearing of 0.01 eV, and energies are taken to zero width. The k-mesh was 2×2×1, shifted off Γ. Each final structure was run with and without spin, unless it had closed shells and a gap of over 0.4 eV, and the lower state kept. HSE06 and PBEsol repeated the main sites as single points on r²SCAN's structures, at 350 and 350 eV. The structures were scaled by 1.001 for PBEsol, which brings the pure host to that functional's own volume. HSE06 began from r²SCAN's spin, at the one k-point (¼, ¼, ¼) and with a coarser grid for the orbitals, and its energies add r²SCAN's change from those to its own mesh and grid. There is no spin–orbit coupling, and no vibration or temperature. Neighbours are listed out to 2.89 Å, or to 1.22 times the nearest one's distance if that is more. The clean fault's and the perfect crystal's values are from smaller cells, with their own meshes and cutoffs.", "known_errors": "No segregation energy has been checked against a measurement. Wider or longer cells moved ten guests' energies by 0.003 eV (3%) on average, and at most by 0.019. A search with about three times the starts, and harder shakes, changed one of 32 cases drawn at random by over 0.01 eV: an interstitial H, by 0.08. None of those guests had a lone pair. Any checks and tests that are quoted were made in another program, our DFT code, on like cells. On 33 cases in semiconductors, the two programs' segregation energies differed on average by 0.005 eV (2%) in r²SCAN and 0.004 (2%) in HSE06, and at most by 0.04 of 1.5 eV.", "doubts": ["Some of these results are doubtful; see the notes after them."], "segregation_energy_on_the_site_nearest_the_fault's_middle_eV": {"r2SCAN": -0.26, "HSE06": -0.239, "PBEsol": -0.205}, "agreement": "The methods agree on the sign. They span 0.055, or 23% of their mean size.", "sites": [{"height_ang": -0.96, "segregation_energy_eV": {"r2SCAN": -0.26, "HSE06": -0.239, "PBEsol": -0.205}, "r2SCAN": {"without_the_guest": {"neighbours_ang": "1 P at 2.210, 2 Ga at 2.398, 1 Ga at 2.406"}, "neighbours_ang": "1 P at 2.568, 2 Ga at 2.638, 1 Ga at 2.650", "move_off_the_site_ang": 0.11, "bader_charge_e": 0.0, "gap_on_a_mesh_that_misses_the_band_edges_eV": 1.67}}, {"height_ang": -2.93, "segregation_energy_eV": {"r2SCAN": 0.112, "HSE06": 0.114, "PBEsol": 0.107}, "r2SCAN": {"without_the_guest": {"neighbours_ang": "1 Ga at 2.353, 3 Ga at 2.363"}, "neighbours_ang": "3 Ga at 2.599, 1 Ga at 2.607", "move_off_the_site_ang": 0.01, "bader_charge_e": -0.4, "gap_on_a_mesh_that_misses_the_band_edges_eV": 1.65}}, {"height_ang": -4.82, "segregation_energy_eV": {"r2SCAN": -0.036}, "r2SCAN": {"without_the_guest": {"neighbours_ang": "2 Ga at 2.367, 2 Ga at 2.378"}, "neighbours_ang": "2 Ga at 2.601, 2 Ga at 2.621", "move_off_the_site_ang": 0.02, "bader_charge_e": -0.3, "gap_on_a_mesh_that_misses_the_band_edges_eV": 1.68}}, {"height_ang": -6.78, "segregation_energy_eV": {"r2SCAN": 0.103}, "r2SCAN": {"without_the_guest": {"neighbours_ang": "2 Ga at 2.360, 2 Ga at 2.367"}, "neighbours_ang": "4 Ga at 2.599", "move_off_the_site_ang": 0.01, "bader_charge_e": -0.4, "gap_on_a_mesh_that_misses_the_band_edges_eV": 1.69}}, {"height_ang": 8.7, "role": "the reference", "stands_at_eV": 0.0, "r2SCAN": {"without_the_guest": {"neighbours_ang": "2 Ga at 2.368, 2 Ga at 2.374"}, "neighbours_ang": "2 Ga at 2.601, 2 Ga at 2.615", "move_off_the_site_ang": 0.0, "bader_charge_e": -0.4, "gap_on_a_mesh_that_misses_the_band_edges_eV": 1.7}}], "relaxation_volume_at_the_reference_from_the_cell's_pressure_r2SCAN_ang3": 17.2, "clean_fault_r2SCAN": {"energy_mJ_per_m2": 569, "expansion_along_the_normal_ang": 0.016, "volume_for_each_site_ang3": 20.44}, "perfect_crystal_r2SCAN": {"space_group": "F-43m (216)", "unstrained_cell_to_which_the_indices_refer": {"a_ang": 5.466, "b_ang": 5.466, "c_ang": 5.466, "alpha": 90.0, "beta": 90.0, "gamma": 90.0}, "bulk_modulus_at_fixed_shape_and_sites_GPa": 91, "unstrained_gap_on_its_own_denser_mesh_eV": 1.9}, "structures_r2SCAN": {"about": "The atoms are those nearest the guest, in Å from it, with z along the fault's normal.", "cell_ang": [[0.0, 10.933, 0.0], [-11.596, 0.0, 0.0], [0.0, 0.0, 34.819]], "at_a_height_of_-0.96_ang": ["Bi 0.000 0.000 0.000", "P -0.001 1.276 2.229", "Ga -2.165 -1.502 0.113", "Ga 2.164 -1.503 0.114", "Ga -0.003 1.682 -2.047", "P 1.961 -2.624 -1.940", "P -1.968 -2.625 -1.940", "Ga 1.938 2.608 2.008", "Ga -1.941 2.608 2.007", "P -0.003 0.154 -3.855", "P 3.908 0.089 0.067", "P -3.909 0.089 0.067", "Ga -0.001 -0.277 4.004", "P 1.964 2.949 -1.941", "P -1.969 2.949 -1.941", "Ga -1.980 -2.944 2.000", "Ga 1.979 -2.945 2.001", "Ga -0.003 -3.946 -1.848"], "at_the_reference": ["Bi 0.000 0.000 0.000", "Ga -2.110 1.519 -0.001", "Ga 2.111 1.521 -0.001", "Ga -0.001 -1.497 2.144", "Ga -0.001 -1.496 -2.146", "P 3.896 0.005 -0.001", "P -3.898 0.005 -0.001", "P -1.964 -2.777 1.966", "P 1.962 -2.776 -1.968", "P 1.963 -2.776 1.966", "P -1.964 -2.776 -1.968", "P -1.966 2.792 1.962", "P 1.965 2.792 -1.965", "P 1.966 2.792 1.962", "P -1.966 2.792 -1.964", "P 0.001 0.005 3.963", "P -0.001 0.005 -3.965"]}, "notes_on_the_results": {"doubts": ["The two farthest sites differ by 0.103 eV, or 40% of the largest energy near the fault, so the reference is that uncertain."]}, "run_times": ["r²SCAN relaxation of the perfect crystal, in VASP (2 atoms): 101 s on 16 vCPUs (AMD EPYC).", "a search of a boundary's structures on the learned potential PET-MAD (36 atoms): 53 s on 16 vCPUs (AMD EPYC).", "r²SCAN relaxation of a fault, with single points of it and of the perfect crystal, in VASP (36 atoms): 2,203 s on 32 vCPUs (AMD EPYC).", "a search of a guest's sites and forms on the learned potential PET-MAD (216 atoms): 110 s on 16 vCPUs (AMD EPYC).", "r²SCAN runs of the wide cell without a guest, in VASP, 2 runs (216 atoms): 427 to 2,933 s each on 32 vCPUs (AMD EPYC, Intel Xeon).", "r²SCAN relaxation and single point of a guest at one site, in VASP, 5 runs (216 atoms): 1,377 to 2,880 s each on 32 vCPUs (AMD EPYC).", "HSE06 single points on r²SCAN's structures, in VASP, 3 runs (216 atoms): 2,487 to 2,829 s each on 32 vCPUs (AMD EPYC).", "PBEsol search for the perfect crystal's volume, in VASP (2 atoms): 11 s on 16 vCPUs (AMD EPYC).", "PBEsol single points on r²SCAN's structures, in VASP, 3 runs (216 atoms): 286 to 299 s each on 32 vCPUs (AMD EPYC)."]}